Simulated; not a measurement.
{"property": "how strain changes a point defect's energies", "host": "wurtzite ZnO", "formula": "ZnO", "defect": "an interstitial O", "symbol": "O_i", "method": "Plane-wave PAW DFT, in a supercell of 300 sites with one k-point at Γ, Gaussian smearing of 0.01 eV and no symmetry, at 0 K and without vibrations, dispersion or spin–orbit coupling. Each charge starts from its own lowest site, structure and spin, which a search of many sites, rebonded shapes and random moves had found in r²SCAN and HSE06, without strain. HSE06 relaxed the atoms to 0.005 eV/Å without strain, and to 0.01 at each strain of the series. DD-r²SCAN, r²SCAN and HSEsol each moved the atoms again, without strain. Each method has its own lattice and elastic constants, and its cutoff's middle is 510 eV in HSE06, 570 eV in DD-r²SCAN, 570 eV in r²SCAN and 570 eV in HSEsol. DD-r²SCAN is a dielectric-dependent global hybrid on r²SCAN, whose 23.1% of exact exchange is the inverse of r²SCAN's optical permittivity. Each relaxed cell was searched for lower electronic states, with an open shell's net spin held. A strained one starts from the unstrained structure and magnetic order, so another form may come lower under strain. Dipoles come from the stress less the perfect supercell's, averaged over the defect's own symmetry. Charged formation energies have Kumagai and Oba's correction, with r²SCAN's static permittivity and its slope in the strain. Their dipoles take the band edge's own slope, in place of the program's estimated offset.", "known_error": "Against measurements, and as a share of their mean size, HSE06 missed the volumes of 12 dopants in Si, Ge, GaAs and diamond by 20% on average, the pressure shifts of 16 levels in Si, Ge, GaAs and InP by 19%, and the traceless dipoles of 6 defects in Si and diamond by 26%, with every clear sign right. Most of those levels' shifts are largely the band's own. No other host was checked, and so no oxide or nitride.", "definitions": "Strain and stress are positive in tension. The conventional cell's a lies along x and its b in the plane of x and y, and tensors are listed as xx, yy, zz, yz, xz and xy. The elastic dipole is minus the formation energy's slope in the strain, with the atoms' chemical potentials fixed. The relaxation volume is that energy's slope in the pressure, where 1 Å³ is 6.24 meV/GPa. It's the crystal's change of volume at a fixed number of sites. An atom's listed neighbours are only its nearest, and may leave out bonds that are over about a tenth longer. A charged defect's values depend on where its electrons go, and have the Fermi level tied to the valence band's top unless they name the conduction band. Where a strain splits either edge, dipoles and slopes take its mean, while the series takes the highest valence state and the lowest conduction one. Under biaxial strain the crystal is a film on the named plane with a free face, and under uniaxial stress a bar along the named direction with free sides, both by linear elasticity. Slopes are for the printed orientation under each equivalent plane or direction. The series takes at each sign the one that lowers the energy most, as if the defect could turn. Each charge is oriented and turned by itself, so the difference of two charges' printed slopes needn't be a level's. The values hold only for the printed form and its copies under the host's symmetry. Any form on an unlike site or along an unlike bond (basal instead of along c, or the reverse) wasn't strained, though it can lie close in energy and have slopes of the other sign.", "notes": ["r²SCAN has no value for the charge +1, since a carrier spread over the supercell."], "host_crystal": {"space_group": "P6_3mc", "a_b_c_Å": {"HSE06": [3.249, 3.249, 5.221], "DD-r²SCAN": [3.226, 3.226, 5.176], "r²SCAN": [3.236, 3.236, 5.211], "HSEsol": [3.215, 3.215, 5.167]}, "volume_per_atom_Å3": {"HSE06": 11.94, "DD-r²SCAN": 11.66, "r²SCAN": 11.81, "HSEsol": 11.57}, "bulk_modulus_GPa": {"HSE06": 145, "DD-r²SCAN": 158, "r²SCAN": 150, "HSEsol": 158}, "elastic_constants_in_HSE06_GPa": {"C11": 213, "C12": 121, "C13": 105, "C33": 219, "C44": 43, "C66": 46}, "band_gap_eV": {"HSE06": 2.52, "DD-r²SCAN": 3.41, "r²SCAN": 1.26, "HSEsol": 2.48}, "gap_under_pressure_meV_per_GPa": {"HSE06": 16.1, "DD-r²SCAN": 15.4, "r²SCAN": 10.3, "HSEsol": 14.6}, "dipole_to_add_per_unit_charge_for_the_conduction_band_in_HSE06_eV": [1.6, 1.6, 3.6, 0.0, 0.0, 0.0]}, "states": [{"charge": 1, "net_spin_μB": 1, "structure_in_HSE06": {"point_group_within_0.04_Å": "1", "in_words": "One O has 1 O at 1.31 Å, and lies 0.64 Å from a site of O, which in the perfect crystal has 4 neighbours at a mean 1.98 Å. One O has 1 O at 1.31 Å, and lies 0.67 Å from a site of O, which in the perfect crystal has 4 neighbours at a mean 1.98 Å. The host's other largest moves are Zn by 0.47 Å, Zn by 0.42 Å, Zn by 0.41 Å and Zn by 0.40 Å. The largest moments, in μB, are 0.43 on O and 0.42 on O.", "nearest_atoms_Å": ["O -0.04 0.54 0.37", "O 0.04 -0.54 -0.37", "Zn 1.89 1.18 0.78", "Zn -1.98 1.12 0.83", "Zn -0.09 -2.27 0.76", "Zn -0.02 -0.05 -2.43"]}, "Bader_charges_and_volumes_in_HSE06": "O -0.43 e and 11.1 Å³; O -0.42 e and 11.3 Å³; the perfect host's O -1.31 e and 13.4 Å³; the perfect host's Zn +1.31 e and 10.4 Å³", "elastic_dipole_eV": {"HSE06": [12.7, 14.8, 11.9, 0.9, -0.6, 1.1], "DD-r²SCAN": [13.2, 15.5, 12.5, 0.9, -0.5, 1.1], "HSEsol": [13.0, 15.3, 12.3, 0.9, -0.6, 1.1]}, "relaxation_volume_Å3": {"HSE06": 14.5, "DD-r²SCAN": 13.9, "HSEsol": 13.7}, "relaxation_volume_with_the_Fermi_level_at_the_conduction_band_Å3": {"HSE06": 17.1, "DD-r²SCAN": 16.3, "HSEsol": 16.1}, "slopes_of_the_formation_energy": {"meV_per_%_of_biaxial_strain": {"(0 0 1)": {"HSE06": -161, "DD-r²SCAN": -159, "HSEsol": -159}}, "meV_per_%_of_strain_under_uniaxial_stress": {"[1 0 0]": {"HSE06": -30, "DD-r²SCAN": -27, "HSEsol": -27}, "[1 1 0]": {"HSE06": -66, "DD-r²SCAN": -65, "HSEsol": -66}, "[0 1 0]": {"HSE06": -40, "DD-r²SCAN": -38, "HSEsol": -38}}}}, {"charge": 0, "net_spin_μB": 0, "structure_in_HSE06": {"point_group_within_0.1_Å": "m", "in_words": "One O has 1 O at 1.43 Å and 2 Zn at 1.94 Å, and lies 0.73 Å from a site of O, which in the perfect crystal has 4 neighbours at a mean 1.98 Å. One O has 1 O at 1.43 Å and 2 Zn at 1.93 to 1.94 Å, and lies 0.71 Å from a site of O, which in the perfect crystal has 4 neighbours at a mean 1.98 Å.", "nearest_atoms_Å": ["O 0.00 0.54 0.48", "O 0.00 -0.54 -0.48", "Zn 1.83 1.14 0.68", "Zn -1.83 1.14 0.68", "Zn 0.00 0.00 -2.34", "Zn 0.00 -2.13 0.60"]}, "Bader_charges_and_volumes_in_HSE06": "O -0.73 e and 11.2 Å³; O -0.72 e and 11.5 Å³", "elastic_dipole_eV": {"HSE06": [9.1, 12.2, 9.1, 0.9, 0.0, 0.0], "DD-r²SCAN": [9.6, 12.6, 9.5, 0.8, 0.0, 0.0], "r²SCAN": [9.2, 12.0, 9.1, 0.7, 0.0, 0.0], "HSEsol": [9.4, 12.6, 9.4, 0.9, 0.0, 0.0]}, "relaxation_volume_Å3": {"HSE06": 11.2, "DD-r²SCAN": 10.7, "r²SCAN": 10.8, "HSEsol": 10.6}, "slopes_of_the_formation_energy": {"meV_per_%_of_biaxial_strain": {"(0 0 1)": {"HSE06": -125, "DD-r²SCAN": -124, "r²SCAN": -120, "HSEsol": -125}}, "meV_per_%_of_strain_under_uniaxial_stress": {"[1 0 0]": {"HSE06": -14, "DD-r²SCAN": -12, "r²SCAN": -10, "HSEsol": -12}, "[1 1 0], [0 1 0]": {"HSE06": -46, "DD-r²SCAN": -45, "r²SCAN": -42, "HSEsol": -46}}}}], "levels": [{"transition": "(+1/0)", "above_the_valence_band_eV": {"HSE06": 0.68, "DD-r²SCAN": 1.01, "HSEsol": 0.58}, "growth_of_its_distance_from_the_valence_band_meV_per_GPa": {"HSE06": -21, "DD-r²SCAN": -20, "HSEsol": -19}, "growth_of_its_distance_from_the_conduction_band_meV_per_GPa": {"HSE06": 37, "DD-r²SCAN": 35, "HSEsol": 34}}], "agreement_of_the_methods": "Each of the defect's volumes and slopes has 3 to 4 methods. Of the 12 that aren't close to zero, they agree on every sign, and their range is a median 6% of the largest size. They agree on the order of the charges' volumes.", "series_in_HSE06": {"hydrostatic_pressure": {"volume_change_%": [-1.5, 0.0, 1.5], "pressure_GPa": [2.25, 0.0, -2.1], "band_gap_eV": [2.559, 2.524, 2.489], "charge_+1": {"change_in_formation_energy_meV": [199, 0, -193], "the_same_at_the_conduction_band_meV": [234, 0, -228], "mean_distance_from_O_to_its_1_nearest_O_Å": [1.306, 1.307, 1.307]}, "charge_0": {"change_in_formation_energy_meV": [154, 0, -149], "mean_distance_from_O_to_its_1_nearest_O_Å": [1.431, 1.432, 1.434]}, "(+1/0)_above_the_valence_band_eV": [0.639, 0.683, 0.727]}, "biaxial_strain_on_(0 0 1)": {"strain_%": [-2.0, -1.0, 0.0, 1.0, 2.0], "stress_GPa": [-4.88, -2.39, 0.0, 2.27, 4.43], "volume_change_per_unit_strain": 1.04, "band_gap_eV": [2.508, 2.519, 2.524, 2.523, 2.516], "rise_of_the_valence_top_beyond_its_mean_slope_meV": [2, 1, 0, 1, 3], "charge_+1": {"change_in_formation_energy_meV": [314, 159, 0, -163, -328], "the_same_at_the_conduction_band_meV": [297, 154, 0, -164, -336], "mean_distance_from_O_to_its_1_nearest_O_Å": [1.306, 1.306, 1.307, 1.307, 1.308]}, "charge_0": {"change_in_formation_energy_meV": [245, 124, 0, -126, -253], "mean_distance_from_O_to_its_1_nearest_O_Å": [1.431, 1.431, 1.432, 1.434, 1.435]}, "(+1/0)_above_the_valence_band_eV": [0.615, 0.648, 0.683, 0.72, 0.758]}, "uniaxial_stress_along_[1 0 0]_unless_another_is_named": {"strain_%": [-1.0, 0.0, 1.0], "stress_GPa": [-1.33, 0.0, 1.3], "volume_change_per_unit_strain": 0.29, "band_gap_eV": [2.506, 2.524, 2.507], "rise_of_the_valence_top_beyond_its_mean_slope_meV": [17, 0, 16], "charge_+1": {"direction": ["[1 0 0]", null, "[1 1 0]"], "change_in_formation_energy_meV": [46, 0, -51], "the_same_at_the_conduction_band_meV": [27, 0, -68], "mean_distance_from_O_to_its_1_nearest_O_Å": [1.306, 1.307, 1.307]}, "charge_0": {"direction": ["[1 0 0]", null, "[1 1 0]"], "change_in_formation_energy_meV": [13, 0, -47], "mean_distance_from_O_to_its_1_nearest_O_Å": [1.431, 1.432, 1.432]}, "(+1/0)_above_the_valence_band_eV": [0.651, 0.683, 0.687]}}, "run_times": ["HSE06 relaxation and search for lower states of the perfect supercell, in the DFT code (300 atoms): 42 s on one H200.", "HSE06 relaxation and search for lower states, in the DFT code, 2 runs (301 atoms): 51 to 86 s each on one H200.", "HSE06 relaxations and searches for lower states under strain of the perfect supercell, in the DFT code, 4 runs (300 atoms): 83 to 149 s each on one H200.", "HSE06 relaxations and searches for lower states under strain, in the DFT code, 2 runs (301 atoms): 304 to 540 s each on one H200.", "DD-r²SCAN relaxation and search for lower states of the perfect supercell, in the DFT code (300 atoms): 66 s on one H200.", "DD-r²SCAN relaxation and search for lower states, in the DFT code, 2 runs (301 atoms): 80 to 147 s each on one H200.", "r²SCAN relaxation and search for lower states of the perfect supercell, in the DFT code (300 atoms): 86 s on 32 vCPUs (AMD EPYC).", "r²SCAN relaxation and search for lower states, in the DFT code, 2 runs (301 atoms): 149 to 690 s each on 32 vCPUs (AMD EPYC).", "HSEsol relaxation and search for lower states of the perfect supercell, in the DFT code (300 atoms): 69 s on one H100.", "HSEsol relaxation and search for lower states, in the DFT code, 2 runs (301 atoms): 59 to 119 s each on one H200."]}